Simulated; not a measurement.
{"property": "segregation of a dopant, solute or vacancy to a planar fault", "host": "GaN", "host_structure": "zinc-blende", "fault": "intrinsic stacking fault on (1 1 1)", "guest": "In on a site of Ga, neutral", "series": ["Guests on sites of Ga at the intrinsic stacking fault on (1 1 1) in zinc-blende GaN"], "definition": "A segregation energy is that of the cell with the guest at a site, less that with it at the reference, 10.1 Å from the fault's middle. A negative one means that the fault binds the guest. The record is for this charge alone, which needn't be the stable one.", "method": "r²SCAN, with plane waves and PAW, in a fixed periodic cell of 192 sites, in which the faults lie 21 Å apart and the guest 11.0 Å from its images. The learned potential PET-MAD, which knows no charge, relaxed 24 starts, with the guest or its neighbours pushed off each site. r²SCAN relaxed every atom, from each ideal site, shaken and without symmetry. The plane waves faded out smoothly about a cutoff of 510 eV, with Gaussian smearing of 0.01 eV, and energies are taken to zero width. The k-mesh was 2×2×1, shifted off Γ. The DFT code's search for lower electronic states ran on each final structure, and included magnetic ones. HSE06 and PBEsol repeated the main sites as single points on r²SCAN's structures, at 480 and 480 eV. The structures were scaled by 1.000 for PBEsol, which brings the pure host to that functional's own volume. There is no spin–orbit coupling, and no vibration or temperature. Neighbours are listed out to 2.38 Å, or to 1.22 times the nearest one's distance if that is more.", "known_errors": "No segregation energy has been checked against a measurement. Wider or longer cells moved ten guests' energies by 0.003 eV (3%) on average, and at most by 0.019. A search with about three times the starts, and harder shakes, changed one of 32 cases drawn at random by over 0.01 eV: an interstitial H, by 0.08. None of those guests had a lone pair.", "segregation_energy_on_the_site_nearest_the_fault's_middle_eV": {"r2SCAN": -0.01, "HSE06": -0.001, "PBEsol": -0.008}, "agreement": "Every method is within 0.01 of zero.", "lowest_site_near_the_fault": {"height_ang": 2.92, "segregation_energy_eV": {"r2SCAN": -0.011, "HSE06": -0.007, "PBEsol": -0.008}}, "sites": [{"height_ang": 0.32, "segregation_energy_eV": {"r2SCAN": -0.01, "HSE06": -0.001, "PBEsol": -0.008}, "r2SCAN": {"without_the_guest": {"stacking": "hexagonal", "neighbours_ang": "4 N at 1.947", "bader_charge_e": 1.67}, "neighbours_ang": "4 N at 2.108", "move_off_the_site_ang": 0.0, "bader_charge_e": 1.58, "gap_on_a_mesh_that_misses_the_band_edges_eV": 3.04}}, {"height_ang": -2.27, "segregation_energy_eV": {"r2SCAN": 0.001, "HSE06": 0.005, "PBEsol": -0.001}, "r2SCAN": {"without_the_guest": {"stacking": "hexagonal", "neighbours_ang": "4 N at 1.948", "bader_charge_e": 1.66}, "neighbours_ang": "4 N at 2.107", "move_off_the_site_ang": 0.0, "bader_charge_e": 1.57, "gap_on_a_mesh_that_misses_the_band_edges_eV": 3.04}}, {"height_ang": 2.92, "segregation_energy_eV": {"r2SCAN": -0.011, "HSE06": -0.007, "PBEsol": -0.008}, "r2SCAN": {"without_the_guest": {"stacking": "cubic", "neighbours_ang": "4 N at 1.947", "bader_charge_e": 1.66}, "neighbours_ang": "3 N at 2.107, 1 N at 2.112", "move_off_the_site_ang": 0.0, "bader_charge_e": 1.58, "gap_on_a_mesh_that_misses_the_band_edges_eV": 3.02}}, {"height_ang": -4.87, "segregation_energy_eV": {"r2SCAN": -0.001}, "r2SCAN": {"without_the_guest": {"stacking": "cubic", "neighbours_ang": "4 N at 1.948", "bader_charge_e": 1.66}, "neighbours_ang": "3 N at 2.106, 1 N at 2.111", "move_off_the_site_ang": 0.0, "bader_charge_e": 1.56, "gap_on_a_mesh_that_misses_the_band_edges_eV": 3.02}}, {"height_ang": 8.11, "segregation_energy_eV": {"r2SCAN": 0.0}, "r2SCAN": {"without_the_guest": {"stacking": "cubic", "neighbours_ang": "4 N at 1.948", "bader_charge_e": 1.66}, "neighbours_ang": "3 N at 2.106, 1 N at 2.111", "move_off_the_site_ang": 0.0, "bader_charge_e": 1.56, "gap_on_a_mesh_that_misses_the_band_edges_eV": 3.0}}, {"height_ang": -10.06, "role": "the reference", "stands_at_eV": 0.0, "r2SCAN": {"without_the_guest": {"stacking": "cubic", "neighbours_ang": "4 N at 1.948", "bader_charge_e": 1.66}, "neighbours_ang": "3 N at 2.106, 1 N at 2.111", "move_off_the_site_ang": 0.0, "bader_charge_e": 1.56, "gap_on_a_mesh_that_misses_the_band_edges_eV": 3.0}}], "change_in_the_fault's_energy_for_each_percent_of_those_sites_mJ_per_m2": {"about": "It's an estimate for dilute guests spread at random, with no segregation. One part sums the energies on the 4 atomic planes of Ga nearest the fault, and is uncertain by about 0.4, from the reference alone. The other is from the fault's own stress, as each per cent changes the lattice by +0.11%, taken as alike along all axes.", "r2SCAN": -0.6, "its_parts": {"from_the_sites": -0.4, "from_the_lattice": -0.2}}, "relaxation_volume_at_the_reference_from_the_cell's_pressure_r2SCAN_ang3": 7.5, "clean_fault_r2SCAN": {"energy_mJ_per_m2": -52.3, "expansion_along_the_normal_ang": -0.007, "volume_for_each_site_ang3": 11.38}, "perfect_crystal_r2SCAN": {"space_group": "F-43m (216)", "unstrained_cell_to_which_the_indices_refer": {"a_ang": 4.499, "b_ang": 4.499, "c_ang": 4.499, "alpha": 90.0, "beta": 90.0, "gamma": 90.0}, "bulk_modulus_at_fixed_shape_and_sites_GPa": 196, "unstrained_gap_eV": 2.18}, "structures_r2SCAN": {"about": "The atoms are those nearest the guest, in Å from it, with z along the fault's normal.", "cell_ang": [[9.543, -5.51, 0.0], [0.0, 11.019, 0.0], [0.0, 0.0, 20.771]], "at_a_height_of_0.32_ang": ["In 0.000 0.000 0.000", "N -1.721 -0.994 -0.699", "N 0.000 1.988 -0.699", "N 1.721 -0.994 -0.699", "N 0.000 0.000 2.110", "Ga 3.219 -0.009 0.000", "Ga -1.617 -0.934 -2.624", "Ga 0.000 1.867 -2.624", "Ga 1.602 2.793 0.000", "Ga 1.617 -0.934 -2.624", "Ga -1.618 -2.784 0.000", "Ga 1.617 -2.784 0.000", "Ga -3.220 -0.009 0.000", "Ga -1.603 2.793 0.000", "N 0.000 0.000 -3.223", "Ga -1.608 -0.929 2.637", "Ga 0.000 1.857 2.637", "Ga 1.608 -0.929 2.637"], "at_the_reference": ["In 0.000 0.000 0.000", "N 1.719 0.992 -0.704", "N 0.000 -1.985 -0.704", "N -1.719 0.992 -0.704", "N 0.000 0.000 2.111", "Ga 1.615 2.785 -0.004", "Ga 3.220 0.006 -0.004", "Ga -1.605 -2.791 -0.004", "Ga 1.605 -2.791 -0.004", "Ga -3.220 0.006 -0.004", "Ga -1.615 2.786 -0.004", "Ga -1.608 -0.929 2.637", "Ga 1.608 -0.929 2.637", "Ga 0.000 1.857 2.637", "Ga 1.616 0.932 -2.633", "Ga 0.000 -1.865 -2.633", "Ga -1.615 0.932 -2.633"]}, "run_times": ["r²SCAN relaxation of the perfect crystal, in the DFT code (2 atoms): 8 s on 8 vCPUs (AMD EPYC).", "r²SCAN relaxation of a fault, with single points of it and of the perfect crystal, in the DFT code (16 atoms): 32 s on 16 vCPUs (AMD EPYC).", "a search of a guest's sites and forms on the learned potential PET-MAD (192 atoms): 92 s on 16 vCPUs (Intel Xeon).", "r²SCAN runs of the wide cell without a guest, in the DFT code, 2 runs (192 atoms): 30 to 72 s each on 16 vCPUs (AMD EPYC, Intel Xeon).", "r²SCAN relaxation and single point of a guest at one site, in the DFT code, 6 runs (192 atoms): 174 to 459 s each on 16 vCPUs (AMD EPYC, Intel Xeon).", "HSE06 single points on r²SCAN's structures, in the DFT code (192 atoms): 67 s on one H100.", "PBEsol search for the perfect crystal's volume, in the DFT code (2 atoms): 4 s on 8 vCPUs (AMD EPYC).", "PBEsol single points on r²SCAN's structures, in the DFT code, 4 runs (192 atoms): 118 to 312 s each on 16 vCPUs (Intel Xeon)."]}